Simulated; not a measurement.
{"material": "C2/m NbSb₂(20-1) on P-3m1 CaMg₂N₂(0001)", "family": "metals on semiconductors and insulators", "design": {"substrate": "CaMg2N2", "film": "NbSb2", "fit": 1}, "method": "One abrupt interface between two stoichiometric slabs in vacuum, at 0 K, with the film strained to the substrate. Indices are on the axes of each space group's standard setting. Each crystal was relaxed beforehand in r²SCAN+rVV10 in VASP. The learned potential PET-MAD ranked its faces and endings, and with D3 chose the arrangement, and but for magnetic metals and some other magnets set the film's thinning and inner displacements and each slab's far face, which DFT holds as they are. r²SCAN+rVV10 in our DFT code (PAW, 480 eV, dipole correction) relaxed up to 6 Å on each side of the interface, and the same atoms of each slab alone, for up to three pairs of endings. The values are those of the pair with the highest work of separation less the cost of its two cuts, which is the potential's less what the bare slabs gain in DFT. Band edges are those of the unstrained bulk crystals in HSE06, plus any spin–orbit shift from r²SCAN in VASP, lined up by the atoms' potentials in each slab's middle, and followed to the interface along any field there.", "check_against_measurements": {"summary": "The barriers were compared with published measurements on 249 pairs, whatever face was measured and with a pair's two barriers related by its measured gap, and were 0.45 eV off for electrons and 0.53 for holes (root mean square), with the largest misses on wide gaps. Their differences between two substrates under one metal beat predicting none, though for electrons only narrowly without the gaps of over 5 eV, but those between two metals on one substrate didn't: they were 0.44 eV off against 0.38, though 70% of those measured at 0.2 eV or more had the right sign. The works were compared with those of 62 pairs, mostly from liquid drops on ceramics or glass and then raised by 28% (the median by which the solid metals' calculated surface energies exceed their liquids' measured surface tensions), and were 0.76 J/m² too high on average, most of all on nitrides, SiC and diamond, and their differences were worse than predicting none (1.04 against 0.54 J/m²). The dipole is unchecked. Where two metals' barriers were calculated to differ by 0.65 eV or more, the measured difference was typically a third of that, so a ranking of metals is the calculation's, and may not hold in real contacts. The 25 electron barriers that were calculated at 0.6 eV or less, with 1.5 eV or more for holes, were 0.5 eV too low on average. About a fifth of the library was added after this comparison: most of its magnets, ordered alloys and semimetals, every crystal of over 24 atoms, and those with Pr, Nd or a noble gas. Eleven electron barriers with those metals, seven of them Cr's, were then 0.77 eV off, or 0.43 without Cr on BN, which was 2.2 eV too low. Three more were stopped unfinished.", "properties": {"electron barrier": {"bar": "missed, with an error in a change of substrate of 0.63 eV, against a bar of 0.40 and 1.31 for predicting no change", "least_change_taken_as_resolved": "0.65 eV"}, "hole barrier": {"bar": "missed, with an error in a change of substrate of 0.80 eV, against a bar of 0.40 and 1.71 for predicting no change", "least_change_taken_as_resolved": "0.8 eV"}}, "failed": {"a barrier's change between two metals on one substrate": "an error of 0.44 eV, against a bar of 0.40 and 0.38 for predicting no change", "work of separation": "an error in a change of 1.04 J/m², against a bar of 0.45 and 0.54 for predicting no change"}}, "known_limit": "Against measurements of liquid metals on crystals with a gap, this method's works of separation did worse than predicting no change. They are those of ideal, clean faces, and can be many times the measured ones, above all on diamond, SiC and nitrides.", "warnings": ["Nothing tests how far the two crystals would react in time, or whether this interface could be grown. Other faces, endings or oxygen contents can give very different values."], "caution": "Some of these results are doubtful; see the notes after them.", "substrate": {"formula": "CaMg2N2", "space_group": "P-3m1", "lattice_lengths_A": [3.523, 3.523, 6.041], "face": "(0001)", "cells_in_the_ending": 1, "outer_planes_before_relaxing": "Mg, N at 0.6 Å, Ca at 2.2 Å", "on_the_relaxed_bare_face": "each element's outermost atom lies at a depth of 0.0 Å for Mg, 0.6 Å for N and 2.2 Å for Ca", "hse06_gap_eV": 3.31, "r2scan_rvv10_gap_without_spin_orbit_coupling_eV": 2.78, "spin_orbit_coupling_included": false, "bare_ionisation_energy_eV": 3.78, "bare_electron_affinity_eV": 0.47}, "film": {"formula": "NbSb2", "space_group": "C2/m", "lattice_lengths_A": [10.262, 3.658, 8.371], "face": "(20-1)", "cells_in_the_ending": 1, "outer_planes_before_relaxing": "Sb, Sb at 0.3 Å, Nb at 1.0 Å, Nb at 2.1 Å", "on_the_relaxed_bare_face": "each element's outermost atom lies at a depth of 0.0 Å for Sb and 1.0 Å for Nb", "note": "The lattice lengths are the unstrained crystal's, and the bare levels the strained film's.", "bare_work_function_eV": 4.92}, "fit": "3 cells of NbSb₂(20-1) on 7 of CaMg₂N₂(0001), with [010] along [11-20], in 75.2 Å² and 159 atoms; the film is strained by −2.5% and −3.7% in the plane and +2.1% along its normal", "values": {"electron_barrier_eV": 2.82, "hole_barrier_eV": 0.48, "work_of_separation_J_per_m2": 0.71, "shortest_distance_across_A": 2.95, "interface_dipole_eV": 1.62}, "standard_errors": {"electron_barrier_eV": 0.2, "hole_barrier_eV": 0.2, "interface_dipole_eV": 0.2}, "definitions": {"electron_barrier_eV": "The substrate's conduction edge less the Fermi level.", "hole_barrier_eV": "The Fermi level less the substrate's valence edge.", "work_of_separation_J_per_m2": "The energy to part the interface into two relaxed slabs, with the film still strained.", "shortest_distance_across_A": "The shortest distance between an atom of the substrate and one of the film.", "interface_dipole_eV": "How far joining raises the film's levels against the substrate's, from where a common vacuum level puts them.", "standard_errors": "Rough allowances for tied endings, a field in a slab, charge in r²SCAN's bands or a semimetal's gap on the k-mesh. They aren't statistical, and leave out the method's own error."}, "search": ["the learned potential PET-MAD, with D3's dispersion, relaxed 32 placings, and has a work of separation of 1.03 J/m² for this one", "CaMg₂N₂ ends, before relaxing and in one cell of its face, in Mg, N at 0.6 Å, Ca at 2.2 Å", "NbSb₂ ends, before relaxing and in one cell of its face, in Sb, Sb at 0.3 Å, Nb at 1.0 Å, Nb at 2.1 Å"], "other_endings": [], "bonding": "shortest distance across 2.95 Å (Sb–Mg, the film's atom first); contacts within 1.17 times their covalent radii and 0.7 Å of both atoms' shortest: Sb–Mg 6.6 per nm² at 2.95–3.25 Å", "structure": {"cell_A": [[3.523, 0.0, 0.0], [-1.762, 21.358, 0.0], [0.0, 0.0, 46.08]], "symbols": "Mg N Ca N Mg Mg N Ca N Mg Mg N Ca N Mg Mg N Ca N Mg Mg N Ca N Mg Mg N Ca N Mg Mg N Ca N Mg Mg N Ca N Mg Mg N Ca N Mg Mg N Ca N Mg Mg N Ca N Mg Mg N Ca N Mg Mg N Ca N Mg Mg N Ca N Mg Mg N Ca N Mg Mg N Ca N Mg Mg N Ca N Mg Mg N Ca N Mg Mg N Ca N Mg Mg N Ca N Mg Mg N Ca N Mg Sb Sb Nb Nb Sb Sb Sb Sb Nb Nb Sb Sb Sb Sb Nb Nb Sb Sb Sb Sb Nb Nb Sb Sb Sb Sb Nb Nb Sb Sb Sb Sb Nb Nb Sb Sb Sb Sb Nb Nb Sb Sb Sb Sb Nb Nb Sb Sb Sb Sb Nb Nb Sb Sb", "substrate_atoms": 105, "positions_from_the_learned_potential_A": [[1.76, 1.02, 6.72], [0.0, 2.04, 7.32], [0.01, 0.0, 8.92], [1.76, 1.02, 10.54], [0.0, 2.03, 11.09], [1.76, 1.02, 12.78], [-0.0, 2.03, 13.34], [0.0, 0.0, 14.95], [1.76, 1.02, 16.57], [-0.0, 2.03, 17.13], [1.76, 1.01, 18.83], [0.0, 2.03, 19.31], [0.0, 0.02, 21.02], [1.77, 1.03, 22.5], [0.0, 2.08, 23.2], [0.0, 4.07, 6.72], [1.76, 5.09, 7.32], [1.77, 3.06, 8.92], [0.0, 4.07, 10.54], [1.76, 5.09, 11.09], [-0.0, 4.07, 12.78], [1.76, 5.09, 13.34], [1.76, 3.05, 14.95], [-0.0, 4.07, 16.57], [1.76, 5.09, 17.13], [-0.0, 4.07, 18.83], [1.76, 5.09, 19.31], [1.76, 3.06, 20.98], [0.0, 4.08, 22.44], [1.76, 5.07, 23.17], [1.76, 7.12, 6.72], [0.0, 8.14, 7.32], [0.01, 6.11, 8.92], [1.76, 7.12, 10.54], [0.0, 8.14, 11.09], [1.76, 7.12, 12.78], [-0.0, 8.14, 13.34], [-0.0, 6.1, 14.95], [1.76, 7.12, 16.57], [-0.0, 8.14, 17.13], [1.76, 7.12, 18.83], [0.0, 8.14, 19.32], [0.0, 6.11, 21.0], [1.76, 7.11, 22.51], [0.0, 8.11, 23.26], [0.0, 10.17, 6.72], [1.76, 11.19, 7.32], [1.77, 9.16, 8.92], [0.0, 10.17, 10.54], [1.76, 11.19, 11.09], [-0.0, 10.17, 12.78], [1.76, 11.19, 13.34], [1.76, 9.15, 14.95], [-0.0, 10.17, 16.57], [1.76, 11.19, 17.13], [-0.0, 10.17, 18.84], [1.76, 11.19, 19.34], [1.76, 9.13, 21.03], [0.0, 10.14, 22.51], [1.76, 11.16, 23.26], [1.76, 13.22, 6.72], [0.0, 14.24, 7.32], [0.01, 12.21, 8.92], [1.76, 13.22, 10.54], [0.0, 14.24, 11.09], [1.76, 13.22, 12.78], [-0.0, 14.24, 13.34], [-0.0, 12.2, 14.95], [1.76, 13.22, 16.57], [-0.0, 14.24, 17.13], [1.76, 13.22, 18.85], [0.0, 14.24, 19.35], [0.0, 12.18, 21.04], [1.76, 13.2, 22.57], [-0.0, 14.18, 23.28], [0.0, 16.27, 6.72], [1.76, 17.29, 7.32], [1.77, 15.26, 8.92], [0.0, 16.27, 10.54], [1.76, 17.29, 11.09], [-0.0, 16.27, 12.78], [1.76, 17.29, 13.34], [1.76, 15.26, 14.95], [-0.0, 16.27, 16.57], [1.76, 17.29, 17.13], [-0.0, 16.27, 18.85], [1.76, 17.29, 19.35], [1.76, 15.23, 21.06], [0.0, 16.26, 22.57], [1.76, 17.28, 23.26], [1.76, 19.33, 6.72], [0.0, 20.34, 7.32], [0.01, 18.31, 8.92], [1.76, 19.32, 10.54], [0.0, 20.34, 11.09], [1.76, 19.32, 12.78], [-0.0, 20.34, 13.34], [-0.0, 18.31, 14.95], [1.76, 19.32, 16.57], [-0.0, 20.34, 17.13], [1.76, 19.32, 18.84], [0.0, 20.34, 19.33], [0.0, 18.33, 21.03], [1.77, 19.35, 22.53], [0.0, 20.38, 23.25], [1.73, 18.39, 39.35], [1.73, 14.29, 39.09], [-0.03, 16.4, 38.23], [1.73, 12.09, 37.08], [-0.03, 14.17, 36.52], [1.73, 17.17, 36.12], [-0.03, 19.08, 34.14], [-0.03, 14.95, 33.82], [1.73, 17.03, 33.17], [-0.03, 12.77, 31.97], [1.73, 14.85, 31.32], [-0.03, 17.85, 31.0], [-0.03, 12.64, 29.0], [1.72, 15.64, 28.65], [-0.04, 17.71, 28.05], [1.72, 13.47, 26.89], [-0.03, 15.58, 26.05], [1.72, 18.62, 25.81], [1.73, 4.15, 39.35], [1.73, 0.05, 39.09], [-0.03, 2.16, 38.23], [-0.03, 19.21, 37.08], [1.73, 21.29, 36.52], [1.73, 2.93, 36.12], [-0.03, 4.84, 34.14], [-0.03, 0.71, 33.82], [1.73, 2.79, 33.17], [1.73, 19.89, 31.97], [1.73, 0.61, 31.32], [-0.03, 3.61, 31.0], [1.72, 19.73, 29.06], [1.73, 1.39, 28.62], [-0.04, 3.46, 28.06], [-0.04, 20.49, 26.98], [-0.04, 1.18, 25.99], [1.72, 4.27, 25.93], [-0.04, 11.27, 39.35], [-0.03, 7.17, 39.09], [1.73, 9.28, 38.23], [-0.03, 4.97, 37.08], [1.73, 7.05, 36.52], [-0.03, 10.05, 36.12], [1.73, 11.96, 34.14], [1.73, 7.83, 33.82], [-0.03, 9.91, 33.17], [1.73, 5.65, 31.97], [-0.03, 7.73, 31.32], [1.73, 10.73, 31.0], [1.73, 5.51, 29.04], [-0.03, 8.52, 28.62], [1.73, 10.6, 28.02], [-0.04, 6.29, 26.94], [1.73, 8.34, 25.95], [-0.03, 11.47, 25.88]], "relaxed_positions_A": [[1.76, 1.02, 6.72], [0.0, 2.04, 7.32], [0.01, 0.0, 8.92], [1.76, 1.02, 10.54], [0.0, 2.03, 11.09], [1.76, 1.02, 12.78], [0.0, 2.03, 13.34], [0.0, 0.0, 14.95], [1.76, 1.02, 16.57], [0.0, 2.03, 17.13], [1.76, 1.02, 18.82], [0.0, 2.03, 19.35], [0.0, 0.01, 20.99], [1.76, 1.01, 22.49], [0.0, 2.03, 23.21], [0.0, 4.07, 6.72], [1.76, 5.09, 7.32], [1.77, 3.06, 8.92], [0.0, 4.07, 10.54], [1.76, 5.09, 11.09], [0.0, 4.07, 12.78], [1.76, 5.09, 13.34], [1.76, 3.05, 14.95], [0.0, 4.07, 16.57], [1.76, 5.09, 17.13], [0.0, 4.07, 18.83], [1.76, 5.09, 19.36], [1.76, 3.04, 20.99], [0.0, 4.05, 22.48], [1.76, 5.05, 23.2], [1.76, 7.12, 6.72], [0.0, 8.14, 7.32], [0.01, 6.11, 8.92], [1.76, 7.12, 10.54], [0.0, 8.14, 11.09], [1.76, 7.12, 12.78], [0.0, 8.14, 13.34], [0.0, 6.1, 14.95], [1.76, 7.12, 16.57], [0.0, 8.14, 17.13], [1.76, 7.12, 18.83], [0.0, 8.14, 19.37], [0.0, 6.1, 21.02], [1.76, 7.1, 22.54], [0.0, 8.12, 23.26], [0.0, 10.17, 6.72], [1.76, 11.19, 7.32], [1.77, 9.16, 8.92], [0.0, 10.17, 10.54], [1.76, 11.19, 11.09], [0.0, 10.17, 12.78], [1.76, 11.19, 13.34], [1.76, 9.15, 14.95], [0.0, 10.17, 16.57], [1.76, 11.19, 17.13], [0.0, 10.17, 18.84], [1.76, 11.19, 19.38], [1.76, 9.14, 21.03], [0.0, 10.16, 22.53], [1.76, 11.18, 23.26], [1.76, 13.22, 6.72], [0.0, 14.24, 7.32], [0.01, 12.21, 8.92], [1.76, 13.22, 10.54], [0.0, 14.24, 11.09], [1.76, 13.22, 12.78], [0.0, 14.24, 13.34], [0.0, 12.2, 14.95], [1.76, 13.22, 16.57], [0.0, 14.24, 17.13], [1.76, 13.22, 18.84], [0.0, 14.24, 19.38], [0.0, 12.2, 21.04], [1.76, 13.22, 22.59], [-0.0, 14.23, 23.26], [0.0, 16.27, 6.72], [1.76, 17.29, 7.32], [1.77, 15.26, 8.92], [0.0, 16.27, 10.54], [1.76, 17.29, 11.09], [0.0, 16.27, 12.78], [1.76, 17.29, 13.34], [1.76, 15.26, 14.95], [0.0, 16.27, 16.57], [1.76, 17.29, 17.13], [0.0, 16.27, 18.84], [1.76, 17.28, 19.37], [1.76, 15.25, 21.04], [-0.0, 16.28, 22.55], [1.76, 17.31, 23.24], [1.76, 19.33, 6.72], [0.0, 20.34, 7.32], [0.01, 18.31, 8.92], [1.76, 19.32, 10.54], [0.0, 20.34, 11.09], [1.76, 19.32, 12.78], [0.0, 20.34, 13.34], [0.0, 18.31, 14.95], [1.76, 19.32, 16.57], [0.0, 20.34, 17.13], [1.76, 19.32, 18.83], [0.0, 20.34, 19.35], [0.0, 18.31, 21.0], [1.76, 19.34, 22.48], [0.0, 20.35, 23.17], [1.72, 18.43, 39.5], [1.72, 14.33, 39.24], [-0.04, 16.44, 38.37], [1.72, 12.13, 37.23], [-0.04, 14.21, 36.66], [1.72, 17.21, 36.27], [-0.04, 19.12, 34.29], [-0.04, 15.0, 33.97], [1.72, 17.08, 33.31], [-0.04, 12.81, 32.12], [1.72, 14.89, 31.47], [-0.04, 17.89, 31.15], [-0.04, 12.65, 29.14], [1.72, 15.64, 28.73], [-0.04, 17.73, 28.17], [1.72, 13.44, 27.0], [-0.04, 15.52, 26.12], [1.72, 18.56, 26.0], [1.72, 4.2, 39.5], [1.72, 0.09, 39.24], [-0.04, 2.2, 38.37], [-0.04, 19.25, 37.23], [1.72, 21.33, 36.66], [1.72, 2.97, 36.27], [-0.04, 4.88, 34.29], [-0.04, 0.76, 33.97], [1.72, 2.84, 33.31], [1.72, 19.93, 32.12], [1.72, 0.65, 31.47], [-0.04, 3.65, 31.15], [1.72, 19.78, 29.17], [1.72, 1.42, 28.76], [-0.04, 3.48, 28.18], [-0.04, 20.54, 27.06], [-0.04, 1.23, 26.11], [1.72, 4.26, 26.04], [-0.04, 11.32, 39.5], [-0.04, 7.21, 39.24], [1.72, 9.32, 38.37], [-0.04, 5.01, 37.23], [1.72, 7.09, 36.66], [-0.04, 10.09, 36.27], [1.72, 12.0, 34.29], [1.72, 7.88, 33.97], [-0.04, 9.96, 33.31], [1.72, 5.69, 32.12], [-0.04, 7.77, 31.47], [1.72, 10.77, 31.15], [1.72, 5.54, 29.17], [-0.04, 8.52, 28.74], [1.72, 10.6, 28.15], [-0.04, 6.29, 27.04], [1.72, 8.34, 26.09], [-0.04, 11.41, 26.01]], "largest_force_eV_per_A": 0.034}, "notes_on_the_results": {"warnings": ["The Fermi level has reached r²SCAN's own valence band, whose carriers hold it back, so the barriers are less sure. The edges are read just behind the relaxed atoms.", "NbSb₂ has few states at its Fermi level, which its faces, strain or doping can therefore move, and it's calculated without spin–orbit coupling."]}, "run_times": ["structure search with the learned potential PET-MAD and D3 (159 atoms): 203 s on 16 vCPUs (AMD EPYC).", "r²SCAN+rVV10 potentials and edges of a bulk crystal in our DFT code (5 atoms): 5 s on 16 vCPUs (AMD EPYC).", "HSE06 band edges of a bulk crystal in our DFT code (5 atoms): 5 s on 16 vCPUs (AMD EPYC).", "r²SCAN+rVV10 relaxation of a slab in our DFT code, 3 runs (54 to 159 atoms): 134 to 1,120 s each on 16 vCPUs (AMD EPYC).", "r²SCAN+rVV10 single point of a slab in our DFT code (159 atoms): 1,236 s on 60 vCPUs (AMD EPYC).", "r²SCAN+rVV10 single point of a slab in our DFT code, 2 runs (54 to 105 atoms): 152 to 475 s each on 16 vCPUs (AMD EPYC, Intel Xeon)."]}